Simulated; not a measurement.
{"property": "binding of a point defect to a dislocation", "host": "Pt", "host_structure": "fcc", "dislocation": "1/2⟨110⟩ edge dislocation", "burgers_vector": "1/2⟨110⟩, 2.77 Å long", "line": "⟨112⟩", "glide_plane": "{111}", "defect": "interstitial C", "series": ["Interstitials at the 1/2⟨110⟩ edge dislocation in Pt, by defect", "Interstitial C at the dislocations of Pt, by dislocation", "Interstitial C at the 1/2⟨110⟩ edge dislocation in fcc elements, by host"], "definition": "The defect's energy in the perfect crystal less that at its best place found at the core, each over the same cell without it, so that a positive value means attraction. The defect is defined by the atoms added and removed, and may take any shape.", "cell": "A periodic cell of 744 atoms, 9.6 Å long along the line, has two straight dislocations of opposite sign. Each lies 25 Å from the nearest other, and the cell was strained to cancel its mean normal stresses across the line, which leaves shear stresses of up to 0.5 GPa. Like dislocations repeat every 43 Å on a glide plane, which makes a split or spread core narrower than a lone one. One dislocation takes the defect.", "method": "Plane-wave PAW DFT in our DFT code, at 0 K, with no vibrations or spin–orbit coupling. Every run has a cutoff of 330 eV (the middle of its fade, and below the program's default for many elements), with our DFT code's larger frozen core for Pt, and Gaussian smearing of 0.25 eV. PBEsol relaxed the structures, at its own lattice. The values in r²SCAN and RPBE are single points on those, scaled to each one's own volume. Each supercell's energy follows our DFT code's search for lower electronic states, magnetic ones included. The reference is a perfect supercell of 288 atoms with the same length along the line. Forces are under 0.02 eV/Å, with the atoms over 11 Å across the line from the defect held, on a 1×1×2 k-mesh that is shifted by a quarter step. Half-shifted meshes of 2×2×7 and 3×3×7 in the two cells, run from the same moments with no new search, change PBEsol's binding by -0.03 eV, which is added to each method's value. They also decide between places within 0.08 eV.", "search": "At the core the learned potential PET-MAD made 72 relaxations, from unlike hollows and other places and from random leaps. DFT relaxed 4 structures: the lowest of those. The perfect crystal was searched likewise, with 2 in DFT.", "known_errors": "This kind of calculation narrowly missed its check against measurements. r²SCAN gave 9 of 13 bindings within a factor of 1.5 (median error 18%), while H in Al, N in Fe, O in Ta and Ag in Al were 36 to 70% too weak. Differences between like cases had 13 of 16 signs right, but a median error of 53%, where 50% was allowed. That covers only the hosts Al, Fe, Ni, Cu, Ag, Ta and W. In a test with embedded-atom potentials, this cell bound a vacancy 16% more strongly in Al and 26% more strongly in Cu than a cell over twice as wide. In 5 DFT repeats, a line at least half as long again changed the binding by 0.015 eV (3%) on average. In 11 random cases, a search twice as wide and from another seed changed none by over 0.03 eV (3%). On nine bindings in Al, Cu, Mo and W, eight of them in smaller cells, r²SCAN in VASP differed by 0.012 eV (2%) on average, and by at most 0.035 eV (9%). On 27 in Al, Nb and Ta it differed by 0.029 eV (4%) on average, and most for Fe, whose moments differed too: by 0.12 eV (14%) in Ta, and by 0.23 eV in Nb, where our DFT code found no binding. In 58 tests of r²SCAN, PBEsol and RPBE on small cells, these settings gave forces within 0.5% of those at 600 eV with the default cores.", "binding_energy_eV": {"PBEsol": 1.37, "r²SCAN": 1.27, "RPBE": 1.1}, "agreement": "All find attraction. They span 0.27 eV, or 22% of their mean size.", "by_place": {"about": "PBEsol's binding at each unlike place that it relaxed, on the relaxations' mesh, plus the finer meshes' change of the best place's binding. So the other rows can be 0.1 eV off.", "columns": ["x from the core's middle (Å)", "y", "the clean site's volume (% over the crystal's)", "nearest atoms", "binding (eV)"], "rows": [[1.0, 1.2, 6.0, "5 Pt at 1.99–2.13 Å", 1.37], [-3.6, 1.6, 4.8, "4 Pt at 1.94–1.98 Å", 1.1], [0.8, 2.0, 6.2, "5 Pt at 1.96–2.14 Å", 0.95]]}, "structures_in_PBEsol": {"about": "Of the main states. Atoms are given in Å from the guest, with z along the line, and at the core y normal to {111}. The crystal's nearest neighbours are 2.77 Å apart. An interstitial's clean site is the six nearest atoms of the clean cell. A Löwdin charge depends on its basis, and suits only a comparison of the two places.", "clean_core": {"atoms_unlike_the_crystal's_by_common_neighbour_analysis_in_4.80_ang_of_line": {"hcp": 6, "other": 8}}, "at_the_core": {"ang_from_the_core's_middle": 1.6, "side": "away from the extra half-plane (stretched)", "clean_site's_Voronoi_volume_percent_over_the_crystal's": 6.0, "nearest_atoms": "5 Pt at 1.99–2.13 Å", "host_atoms_that_moved_over_0.3_bonds": 0, "Lowdin_charge_e": -0.62, "moment_added_to_the_cell_muB": 0.0, "atoms": ["C 0.00 0.00 0.00", "Pt -1.78 0.07 -0.88", "Pt -0.03 0.13 1.98", "Pt 1.76 0.07 -0.92", "Pt 0.00 2.13 -0.07", "Pt -0.08 -2.10 0.36", "Pt 0.09 0.06 -3.22", "Pt 1.20 -2.27 -2.03", "Pt -1.39 -2.27 -2.05", "Pt 2.52 -2.22 0.44", "Pt -2.69 -2.24 0.41", "Pt 1.63 2.22 2.29", "Pt -3.24 0.10 1.56", "Pt 3.29 0.13 1.45", "Pt -1.63 2.21 2.36", "Pt -1.53 2.16 -2.58", "Pt 1.57 2.22 -2.58", "Pt 1.21 -2.23 2.80", "Pt -1.40 -2.21 2.77", "Pt -3.07 2.26 -0.11", "Pt 3.05 2.30 -0.16"]}, "in_the_perfect_crystal": {"nearest_atoms": "4 Pt at 1.91 Å", "host_atoms_that_moved_over_0.3_bonds": 0, "Lowdin_charge_e": -0.58, "moment_added_to_the_cell_muB": 0.0, "atoms": ["C 0.00 0.00 0.00", "Pt -1.56 -0.64 -0.89", "Pt 0.01 1.91 -0.01", "Pt 0.01 -0.64 1.80", "Pt 1.57 -0.64 -0.89", "Pt 0.01 -0.58 -3.18", "Pt -1.39 1.70 2.40", "Pt -2.78 1.70 0.00", "Pt -1.39 1.70 -2.41", "Pt -2.78 -0.57 1.60", "Pt 1.40 1.70 2.40", "Pt 0.01 -2.85 -1.58", "Pt 1.40 1.70 -2.41", "Pt 2.79 -0.57 1.60", "Pt 2.79 1.70 0.00", "Pt -1.39 -2.85 0.81", "Pt 1.40 -2.85 0.81"]}}, "run_times": ["PBEsol relaxation of the host alone in the dipole's cell, with a search for lower electronic states, in our DFT code (744 atoms): 290 s on one H100.", "a search of a defect's sites and shapes, with the learned potential PET-MAD, 2 runs (288 to 744 atoms): 309 to 770 s each on 16 vCPUs (AMD EPYC).", "PBEsol relaxation of the defect in the dipole's cell, with a search for lower electronic states, in our DFT code, 4 runs (745 atoms): 236 to 258 s each on one H100.", "PBEsol single point of the host alone in the dipole's cell, on a finer mesh, in our DFT code (744 atoms): 273 s on one H100.", "PBEsol single point of the defect in the dipole's cell, on a finer mesh, in our DFT code (745 atoms): 160 s on one H100.", "r²SCAN single point of the defect in the dipole's cell, with a search for lower electronic states, in our DFT code (745 atoms): 388 s on one H100.", "r²SCAN single point of the host alone in the dipole's cell, with a search for lower electronic states, in our DFT code (744 atoms): 395 s on one H100.", "RPBE single point of the defect in the dipole's cell, with a search for lower electronic states, in our DFT code (745 atoms): 213 s on one H100.", "RPBE single point of the host alone in the dipole's cell, with a search for lower electronic states, in our DFT code (744 atoms): 213 s on one H100.", "PBEsol relaxation of the host alone in the perfect supercell, with a search for lower electronic states, in our DFT code (288 atoms): 32 s on one H100.", "PBEsol relaxation of the defect in the perfect supercell, with a search for lower electronic states, in our DFT code, 2 runs (289 atoms): 34 to 35 s each on one H100.", "PBEsol single point of the host alone in the perfect supercell, on a finer mesh, in our DFT code (288 atoms): 36 s on one H100.", "PBEsol single point of the defect in the perfect supercell, on a finer mesh, in our DFT code (289 atoms): 35 s on one H100.", "r²SCAN single point of the defect in the perfect supercell, with a search for lower electronic states, in our DFT code (289 atoms): 54 s on one H100.", "r²SCAN single point of the host alone in the perfect supercell, with a search for lower electronic states, in our DFT code (288 atoms): 52 s on one H100.", "RPBE single point of the defect in the perfect supercell, with a search for lower electronic states, in our DFT code (289 atoms): 30 s on one H100.", "RPBE single point of the host alone in the perfect supercell, with a search for lower electronic states, in our DFT code (288 atoms): 32 s on one H100."]}